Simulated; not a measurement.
{"material": "Fm-3m Pd(111) on Pnma K₂SO₄(100)", "family": "metals on semiconductors and insulators", "design": {"substrate": "K2SO4", "film": "Pd", "fit": 1}, "method": "One abrupt interface between two stoichiometric slabs in vacuum, at 0 K, with the film strained to the substrate. Indices are on the axes of each space group's standard setting. Each crystal was relaxed beforehand in r²SCAN+rVV10 in VASP. The learned potential PET-MAD ranked its faces and endings, and with D3 chose the arrangement, and but for magnetic metals and some other magnets set the film's thinning and inner displacements and each slab's far face, which DFT holds as they are. r²SCAN+rVV10 in our DFT code (PAW, 480 eV, dipole correction) relaxed up to 6 Å on each side of the interface, and the same atoms of each slab alone, for up to three pairs of endings. The values are those of the pair with the highest work of separation less the cost of its two cuts, which is the potential's less what the bare slabs gain in DFT. Band edges are those of the unstrained bulk crystals in HSE06, plus any spin–orbit shift from r²SCAN in VASP, lined up by the atoms' potentials in each slab's middle, and followed to the interface along any field there.", "check_against_measurements": {"summary": "The barriers were compared with published measurements on 249 pairs, whatever face was measured and with a pair's two barriers related by its measured gap, and were 0.45 eV off for electrons and 0.53 for holes (root mean square), with the largest misses on wide gaps. Their differences between two substrates under one metal beat predicting none, though for electrons only narrowly without the gaps of over 5 eV, but those between two metals on one substrate didn't: they were 0.44 eV off against 0.38, though 70% of those measured at 0.2 eV or more had the right sign. The works were compared with those of 62 pairs, mostly from liquid drops on ceramics or glass and then raised by 28% (the median by which the solid metals' calculated surface energies exceed their liquids' measured surface tensions), and were 0.76 J/m² too high on average, most of all on nitrides, SiC and diamond, and their differences were worse than predicting none (1.04 against 0.54 J/m²). The dipole is unchecked. Where two metals' barriers were calculated to differ by 0.65 eV or more, the measured difference was typically a third of that, so a ranking of metals is the calculation's, and may not hold in real contacts. The 25 electron barriers that were calculated at 0.6 eV or less, with 1.5 eV or more for holes, were 0.5 eV too low on average. About a fifth of the library was added after this comparison: most of its magnets, ordered alloys and semimetals, every crystal of over 24 atoms, and those with Pr, Nd or a noble gas. Eleven electron barriers with those metals, seven of them Cr's, were then 0.77 eV off, or 0.43 without Cr on BN, which was 2.2 eV too low. Three more were stopped unfinished.", "properties": {"electron barrier": {"bar": "missed, with an error in a change of substrate of 0.63 eV, against a bar of 0.40 and 1.31 for predicting no change", "least_change_taken_as_resolved": "0.65 eV"}, "hole barrier": {"bar": "missed, with an error in a change of substrate of 0.80 eV, against a bar of 0.40 and 1.71 for predicting no change", "least_change_taken_as_resolved": "0.8 eV"}}, "failed": {"a barrier's change between two metals on one substrate": "an error of 0.44 eV, against a bar of 0.40 and 0.38 for predicting no change", "work of separation": "an error in a change of 1.04 J/m², against a bar of 0.45 and 0.54 for predicting no change"}}, "known_limit": "Against measurements of liquid metals on crystals with a gap, this method's works of separation did worse than predicting no change. They are those of ideal, clean faces, and can be many times the measured ones, above all on diamond, SiC and nitrides.", "warnings": ["Only those faces of K₂SO₄ that have small cells were tried, so it may have one of lower energy.", "Nothing tests how far the two crystals would react in time, or whether this interface could be grown. Other faces, endings or oxygen contents can give very different values."], "caution": "Some of these results are doubtful; see the notes after them.", "substrate": {"formula": "K2SO4", "space_group": "Pnma", "lattice_lengths_A": [7.375, 5.676, 9.922], "face": "(100)", "cells_in_the_ending": 1, "outer_planes_before_relaxing": "KO, KO₃ at 1.3 Å, S₂ at 1.8 Å, KO₃ at 2.2 Å (the cut goes through a plane of K₂O, and leaves it partly filled, with KO)", "on_the_relaxed_bare_face": "each element's outermost atom lies at a depth of 0.0 Å for K, 0.0 Å for O and 1.4 Å for S", "hse06_gap_eV": 7.58, "r2scan_rvv10_gap_without_spin_orbit_coupling_eV": 6.41, "spin_orbit_coupling_included": false, "bare_ionisation_energy_eV": 6.59, "bare_electron_affinity_eV": -1.0}, "film": {"formula": "Pd", "space_group": "Fm-3m", "lattice_lengths_A": [3.897, 3.897, 3.897], "face": "(111)", "cells_in_the_ending": 1, "outer_planes_before_relaxing": "Pd, Pd at 2.3 Å", "note": "The lattice lengths are the unstrained crystal's, and the bare levels the strained film's.", "bare_work_function_eV": 5.25}, "fit": "8 cells of Pd(111) on 1 of K₂SO₄(100), with [10-1] along [010], in 56.3 Å² and 118 atoms; the film is strained by +3.9% and +3.0% in the plane and −3.0% along its normal", "values": {"electron_barrier_eV": 4.15, "hole_barrier_eV": 3.43, "work_of_separation_J_per_m2": 0.39, "shortest_distance_across_A": 2.46, "interface_dipole_eV": 2.1}, "standard_errors": {"work_of_separation_J_per_m2": 0.03, "electron_barrier_eV": 0.42, "hole_barrier_eV": 0.42, "interface_dipole_eV": 0.24, "shortest_distance_across_A": 0.11}, "definitions": {"electron_barrier_eV": "The substrate's conduction edge less the Fermi level.", "hole_barrier_eV": "The Fermi level less the substrate's valence edge.", "work_of_separation_J_per_m2": "The energy to part the interface into two relaxed slabs, with the film still strained.", "shortest_distance_across_A": "The shortest distance between an atom of the substrate and one of the film.", "interface_dipole_eV": "How far joining raises the film's levels against the substrate's, from where a common vacuum level puts them.", "standard_errors": "Rough allowances for tied endings, a field in a slab, charge in r²SCAN's bands or a semimetal's gap on the k-mesh. They aren't statistical, and leave out the method's own error."}, "search": ["the learned potential PET-MAD, with D3's dispersion, relaxed 32 placings of 2 pairs of endings, and has a work of separation of 0.51 J/m² for this one", "K₂SO₄ ends, before relaxing and in one cell of its face, in KO, KO₃ at 1.3 Å, S₂ at 1.8 Å, KO₃ at 2.2 Å (the cut goes through a plane of K₂O, and leaves it partly filled, with KO)"], "other_endings": ["in the same DFT with K₂SO₄ ending in K, O at 0.3 Å, KO₃ at 1.5 Å, S₂ at 1.9 Å (the cut goes through a plane of K₂O, and leaves it partly filled, with K), which ranks 0.02 J/m² behind: electron barrier 5.00 eV, hole barrier 2.58 eV, dipole +1.61 eV and work of separation 0.34 J/m², with a bare ionisation energy of 6.22 eV for K₂SO₄ and Pd–O nearest across (its joined cell's furthest atom, of K, moved 0.38 Å)", "another pair of endings ties with the first, in this ranking or in the potential's alone, so its values could have come first"], "bonding": "shortest distance across 2.46 Å (Pd–O, the film's atom first); contacts within 1.17 times their covalent radii and 0.7 Å of both atoms' shortest: Pd–K 7.1 per nm² at 2.85–3.19 Å", "structure": {"cell_A": [[5.676, 0.0, 0.0], [0.0, 9.922, 0.0], [0.0, 0.0, 44.8]], "symbols": "K O K O O O S S O O O K O K K O K O O O S S O O O K O K K O K O O O S S O O O K O K K O K O O O S S O O O K O K K O K O O O S S O O O K O K Pd Pd Pd Pd Pd Pd Pd Pd Pd Pd Pd Pd Pd Pd Pd Pd Pd Pd Pd Pd Pd Pd Pd Pd Pd Pd Pd Pd Pd Pd Pd Pd Pd Pd Pd Pd Pd Pd Pd Pd Pd Pd Pd Pd Pd Pd Pd Pd", "substrate_atoms": 70, "positions_from_the_learned_potential_A": [[1.42, 6.91, 7.09], [4.25, 6.53, 7.1], [4.25, 9.18, 8.13], [0.21, 1.42, 8.29], [2.63, 1.41, 8.3], [1.41, 9.23, 8.26], [4.25, 5.83, 8.43], [1.41, 0.72, 8.78], [4.25, 4.37, 8.29], [5.48, 6.26, 9.17], [3.04, 6.26, 9.17], [1.42, 3.89, 9.2], [1.41, 0.7, 10.27], [4.26, 2.0, 10.35], [1.42, 7.9, 10.63], [4.26, 9.08, 10.75], [4.26, 5.89, 11.77], [0.21, 3.49, 11.94], [2.63, 3.48, 11.94], [1.42, 5.57, 11.99], [4.26, 9.13, 12.22], [1.42, 4.17, 12.47], [4.26, 0.61, 12.71], [5.47, 8.44, 12.74], [3.05, 8.44, 12.74], [1.42, 0.9, 12.94], [1.42, 4.13, 13.95], [4.26, 2.96, 14.1], [1.42, 6.96, 14.28], [4.26, 5.79, 14.44], [4.26, 9.03, 15.44], [0.21, 1.48, 15.64], [2.63, 1.48, 15.64], [1.42, 9.32, 15.67], [4.26, 5.76, 15.91], [1.42, 0.79, 16.16], [4.26, 4.35, 16.4], [5.47, 6.44, 16.43], [3.05, 6.44, 16.43], [1.42, 4.07, 16.63], [1.42, 0.83, 17.63], [4.26, 2.0, 17.79], [1.42, 7.92, 17.97], [4.26, 9.09, 18.13], [4.26, 5.86, 19.13], [0.21, 3.48, 19.33], [2.63, 3.48, 19.33], [1.42, 5.57, 19.36], [4.26, 9.13, 19.61], [1.42, 4.17, 19.85], [4.26, 0.61, 20.06], [5.47, 8.43, 20.14], [3.05, 8.44, 20.14], [1.42, 0.88, 20.19], [1.42, 4.13, 21.33], [4.27, 2.94, 21.4], [1.43, 6.95, 21.84], [4.23, 5.99, 22.18], [4.23, 8.7, 22.92], [0.19, 0.94, 22.63], [2.61, 1.03, 22.64], [1.46, 9.11, 23.72], [4.34, 5.69, 23.63], [1.41, 0.63, 23.42], [4.36, 4.21, 23.82], [5.6, 6.27, 24.15], [3.17, 6.27, 24.33], [1.5, 4.1, 23.98], [1.38, 1.45, 24.67], [4.26, 1.8, 24.46], [4.62, 5.47, 37.71], [3.2, 4.64, 35.54], [1.78, 3.81, 33.39], [4.62, 5.47, 31.23], [3.21, 4.66, 29.08], [3.18, 6.28, 26.76], [3.2, 2.99, 37.71], [1.78, 2.16, 35.54], [0.36, 1.33, 33.39], [3.22, 2.99, 31.24], [1.78, 2.15, 29.15], [1.8, 3.78, 26.99], [1.79, 5.47, 37.71], [0.36, 4.64, 35.54], [4.62, 3.81, 33.39], [1.78, 5.47, 31.22], [0.36, 4.67, 29.08], [0.34, 6.29, 26.78], [0.37, 2.99, 37.71], [4.62, 2.16, 35.54], [3.2, 1.33, 33.39], [0.36, 2.99, 31.24], [4.65, 2.15, 29.1], [4.63, 3.82, 26.93], [4.62, 0.51, 37.71], [3.2, 9.6, 35.54], [1.78, 8.77, 33.39], [4.62, 0.48, 31.22], [3.19, 9.52, 29.09], [3.18, 1.28, 27.06], [3.2, 7.95, 37.71], [1.78, 7.12, 35.54], [0.36, 6.29, 33.39], [3.2, 7.91, 31.22], [1.77, 7.08, 29.0], [1.78, 8.74, 26.83], [1.79, 0.51, 37.71], [0.36, 9.6, 35.54], [4.62, 8.77, 33.39], [1.78, 0.48, 31.23], [0.36, 9.56, 29.06], [0.4, 1.3, 26.94], [0.37, 7.95, 37.71], [4.62, 7.12, 35.54], [3.2, 6.29, 33.39], [0.36, 7.92, 31.21], [4.61, 7.09, 29.01], [4.61, 8.77, 26.86]], "relaxed_positions_A": [[1.42, 6.91, 7.09], [4.25, 6.53, 7.1], [4.25, 9.18, 8.13], [0.21, 1.42, 8.29], [2.63, 1.41, 8.3], [1.41, 9.23, 8.26], [4.25, 5.83, 8.43], [1.41, 0.72, 8.78], [4.25, 4.37, 8.29], [5.48, 6.26, 9.17], [3.04, 6.26, 9.17], [1.42, 3.89, 9.2], [1.41, 0.7, 10.27], [4.26, 2.0, 10.35], [1.42, 7.9, 10.63], [4.26, 9.08, 10.75], [4.26, 5.89, 11.77], [0.21, 3.49, 11.94], [2.63, 3.48, 11.94], [1.42, 5.57, 11.99], [4.26, 9.13, 12.22], [1.42, 4.17, 12.47], [4.26, 0.61, 12.71], [5.47, 8.44, 12.74], [3.05, 8.44, 12.74], [1.42, 0.9, 12.94], [1.42, 4.13, 13.95], [4.26, 2.96, 14.1], [1.42, 6.96, 14.28], [4.26, 5.79, 14.44], [4.26, 9.03, 15.44], [0.21, 1.48, 15.64], [2.63, 1.48, 15.64], [1.42, 9.32, 15.67], [4.26, 5.76, 15.91], [1.42, 0.79, 16.16], [4.26, 4.35, 16.4], [5.47, 6.44, 16.43], [3.05, 6.44, 16.43], [1.42, 4.07, 16.63], [1.42, 0.83, 17.63], [4.26, 2.0, 17.79], [1.42, 7.92, 17.97], [4.26, 9.09, 18.13], [4.26, 5.86, 19.13], [0.21, 3.48, 19.33], [2.63, 3.48, 19.33], [1.42, 5.57, 19.36], [4.25, 9.13, 19.61], [1.42, 4.17, 19.85], [4.25, 0.62, 20.06], [5.46, 8.45, 20.14], [3.04, 8.45, 20.13], [1.41, 0.88, 20.2], [1.41, 4.13, 21.33], [4.26, 2.93, 21.4], [1.45, 6.95, 21.84], [4.16, 5.99, 22.09], [4.23, 8.72, 22.94], [0.17, 1.0, 22.61], [2.59, 1.09, 22.64], [1.44, 9.13, 23.63], [4.32, 5.69, 23.54], [1.38, 0.66, 23.4], [4.34, 4.21, 23.73], [5.59, 6.28, 24.02], [3.16, 6.27, 24.27], [1.48, 4.12, 24.03], [1.34, 1.43, 24.68], [4.24, 1.83, 24.52], [4.65, 5.48, 37.75], [3.23, 4.64, 35.57], [1.81, 3.81, 33.42], [4.65, 5.47, 31.27], [3.24, 4.65, 29.14], [3.21, 6.25, 26.79], [3.23, 3.0, 37.75], [1.81, 2.16, 35.57], [0.39, 1.33, 33.42], [3.24, 2.99, 31.28], [1.8, 2.14, 29.2], [1.82, 3.76, 27.05], [1.81, 5.48, 37.75], [0.39, 4.64, 35.57], [4.64, 3.81, 33.42], [1.81, 5.46, 31.27], [0.39, 4.65, 29.14], [0.36, 6.26, 26.86], [0.39, 3.0, 37.75], [4.65, 2.16, 35.57], [3.23, 1.33, 33.42], [0.38, 2.99, 31.29], [4.69, 2.14, 29.15], [4.65, 3.8, 27.0], [4.65, 0.51, 37.75], [3.23, 9.6, 35.57], [1.81, 8.77, 33.42], [4.64, 0.49, 31.27], [3.21, 9.51, 29.15], [3.22, 1.26, 27.12], [3.23, 7.96, 37.75], [1.81, 7.12, 35.57], [0.39, 6.29, 33.42], [3.22, 7.91, 31.26], [1.8, 7.06, 29.07], [1.8, 8.71, 26.91], [1.81, 0.51, 37.75], [0.39, 9.6, 35.57], [4.64, 8.77, 33.42], [1.8, 0.48, 31.28], [0.39, 9.56, 29.12], [0.44, 1.28, 26.96], [0.39, 7.96, 37.75], [4.65, 7.12, 35.57], [3.23, 6.29, 33.42], [0.39, 7.92, 31.25], [4.63, 7.07, 29.07], [4.64, 8.75, 26.95]], "largest_force_eV_per_A": 0.04}, "notes_on_the_results": {"warnings": ["K₂SO₄'s bare levels, and so the dipole, are those of its partly filled plane, and may be far from a real surface's. So may the line-up, where the crystals hardly bond."]}, "run_times": ["structure search with the learned potential PET-MAD and D3 (118 atoms): 373 s on 16 vCPUs (AMD EPYC).", "r²SCAN+rVV10 potentials and edges of a bulk crystal in our DFT code (28 atoms): 11 s on 16 vCPUs (AMD EPYC).", "HSE06 band edges of a bulk crystal in our DFT code (28 atoms): 6 s on 60 vCPUs (AMD EPYC).", "r²SCAN+rVV10 relaxation of a slab in our DFT code, 5 runs (48 to 118 atoms): 30 to 751 s each on 16 vCPUs (AMD EPYC).", "r²SCAN+rVV10 single point of a slab in our DFT code, 5 runs (48 to 118 atoms): 57 to 987 s each on 16 vCPUs (AMD EPYC, Intel Xeon)."]}